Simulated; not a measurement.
{"formula": "Na2PbP4O12", "space_group": "P4/nbm", "property": "orbital make-up of the electronic states", "method": {"name": "r²SCAN, with Löwdin's projections of the states", "program": "our DFT code", "known_error": "In our tests on 61 crystals, our DFT code and VASP agreed within 0.05 eV on a centre and 1 point on a share nine times in ten, but another choice of orbitals often changes a share by 10 to 60% of itself, and typically moves a centre by 0.1 eV, or by 0.3 for an early metal's d and 0.7 for a metal's p."}, "notes": ["Our DFT code projects the states on free atoms' orbitals, made orthogonal by Löwdin's method, and our own script averages over energy, so counts and shares are approximate.", "A shell's centre is the mean energy of the middle 80% of its filled states, over all its element's atoms, and its marks are the means around their 10% and 90% points. Its count includes its share of the bonds, so a formally empty shell has one too.", "Energies are from the valence-band top, and states are counted down to −12 eV, or −17 for Pb 6s. A shell may have gaps between its marks, so its centre is a mean and needn't be a level. Weight in a distant band can pull a mark far out, and the centre too.", "The shares of the highest filled and the lowest empty state are means over any states that are degenerate with them. Those within 0.3 eV can differ, since a flatter band nearby can outweigh that state.", "The rest of the states lies in shells that aren't named, such as most elements' outer s, or in no orbital, as between the atoms. Most metals' empty p shells aren't projected on, so their neighbours' counts and shares take in part of that weight.", "These states are calculated without spin–orbit coupling, which would split Pb 6p.", "The remaining notes are on the crystal's structure and ground state.", "The gap in r²SCAN is typically 20 to 30% too narrow, by our tests.", "With spin–orbit coupling a gap in r²SCAN is usually too narrow, so it needn't be nearer the real one than the gap without."], "caution": "Some of these results are doubtful; see the notes after them.", "structure": {"origin_choice": 2, "cell": {"a": 9.915, "c": 4.996}, "sites": [["Na", "4e", 0, 0, 0], ["Pb", "2a", 0.25, 0.25, 0], ["P", "8l", 0.5394, 0.25, 0.5], ["O", "8m", 0.1415, 0.8585, 0.3665], ["O", "16n", 0.034, 0.1864, 0.2735]], "relaxed_in": "r²SCAN", "starting_structure": "a guess, made by putting other elements into another crystal's structure, and relaxing or resizing it with learned potentials"}, "values": {"filled_shells": {"Pb 6s": {"electrons_per_atom": 1.9, "centre_eV": -4.17, "lower_mark_eV": -7.2, "upper_mark_eV": -0.1}, "Pb 6p": {"electrons_per_atom": 0.8, "centre_eV": -4.01, "lower_mark_eV": -6.0, "upper_mark_eV": -1.6}, "P 3p": {"electrons_per_atom": 1.2, "centre_eV": -5.81, "lower_mark_eV": -10.0, "upper_mark_eV": -2.0}, "O 2p": {"electrons_per_atom": 5.0, "centre_eV": -3.02, "lower_mark_eV": -7.3, "upper_mark_eV": -0.8}}, "shares_within_0.3_eV_of_the_valence_band_top_percent": {"O 2p": 69, "Pb 6s": 24, "P 3p": 2, "the rest": 5}, "shares_within_0.3_eV_of_the_conduction_band_bottom_percent": {"Pb 6p": 69, "O 2p": 8, "P 3p": 2, "the rest": 21}, "shares_of_the_highest_filled_state_percent": {"O 2p": 71, "Pb 6s": 23, "P 3p": 2, "the rest": 4}, "shares_of_the_lowest_empty_state_percent": {"Pb 6p": 72, "O 2p": 8, "P 3p": 1, "the rest": 19}}, "ground_state": {"method": "r²SCAN", "program": "our DFT code", "energy_above_hull_meV_per_atom": 1, "magnetic_order": "none"}, "notes_on_the_results": {"notes": ["What a shell has below the lowest energy that is counted, as in the 2s bands of N, O and F, is left out, so its count can be short. That limit may run through a band here, so the marks and centres of P 3p may depend on it."]}, "run_times": {"this_property": ["Our DFT code, r²SCAN single point with density of states (38 atoms, 45 k-points, 396-point k-mesh for the density of states): 87 s on 16 vCPUs (Intel Xeon)."]}}